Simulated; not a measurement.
{"series": "Ordered monolayers: R–NH₂ → RNH₂*; bare rutile TiO₂(110); 3.49 molecules per nm²", "what_changes": "the tail", "about": "These values are gathered from the members' own records, and the series may have further members that aren't given here. A pair of members is compared in the methods that have both. The methods disagree on it if two put it in opposite orders, each by more than any stated margin, and it's otherwise too close to tell if one is within that margin. Signs are counted likewise. A percentage is null where the mean size is within the margin. Agreement between methods doesn't show that they're right.", "quantities": [{"quantity": "the energy of the equation, per molecule, in eV", "methods_and_checks": ["Plane-wave PAW DFT in VASP 6.6.1, at 0 K with no vibrations. rev-vdW-DF2 relaxed the structures, and r²SCAN+rVV10, optB88-vdW and BEEF-vdW are single points on those. These calculations missed our marks against measured monolayers, as their changes of work function are off by 69 to 87%, mostly too negative, and their energies are unchecked. A second, harder search of 55 random layers found a packing over 0.1 eV lower for 3 of them, by up to 0.3 eV (16%). It moved their changes of work function, which depend strongly on the packing, by about 0.14 eV (12%) on average, and by up to 1.6 eV."], "members": [{"member": "R = butyl", "rev-vdW-DF2": -1.48, "r²SCAN+rVV10": -1.62, "optB88-vdW": -1.7, "BEEF-vdW": -1.0}, {"member": "R = phenyl", "rev-vdW-DF2": -1.41, "r²SCAN+rVV10": -1.55, "optB88-vdW": -1.63, "BEEF-vdW": -0.99}, {"member": "R = 1H,1H,2H,2H-perfluorodecyl", "rev-vdW-DF2": -1.81, "r²SCAN+rVV10": -2.1, "optB88-vdW": -2.39, "BEEF-vdW": -1.66}, {"member": "R = dodecyl", "rev-vdW-DF2": -2.09, "r²SCAN+rVV10": -2.27, "optB88-vdW": -2.6, "BEEF-vdW": -1.34}, {"member": "R = octadecyl", "rev-vdW-DF2": -2.63, "r²SCAN+rVV10": -2.81, "optB88-vdW": -3.35, "BEEF-vdW": -1.83}], "agreement": {"margin": 0.1, "all methods": {"on_each_member's_sign": {"agree": 5, "disagree": 0}, "on_each_pair's_order": {"agree": 8, "disagree": 1, "too_close_to_tell": 1}}, "r²SCAN+rVV10 against rev-vdW-DF2": {"on_each_member's_sign": {"agree": 5, "disagree": 0}, "on_each_pair's_order": {"agree": 9, "disagree": 0, "too_close_to_tell": 1}, "mean_difference": -0.186, "mean_absolute_difference_as_percent_of_the_mean_size": 9.9, "mean_absolute_difference_in_changes_between_members_as_percent_of_their_mean_size": 11.1}, "optB88-vdW against rev-vdW-DF2": {"on_each_member's_sign": {"agree": 5, "disagree": 0}, "on_each_pair's_order": {"agree": 9, "disagree": 0, "too_close_to_tell": 1}, "mean_difference": -0.45, "mean_absolute_difference_as_percent_of_the_mean_size": 23.9, "mean_absolute_difference_in_changes_between_members_as_percent_of_their_mean_size": 44.6}, "BEEF-vdW against rev-vdW-DF2": {"on_each_member's_sign": {"agree": 5, "disagree": 0}, "on_each_pair's_order": {"agree": 8, "disagree": 1, "too_close_to_tell": 1}, "mean_difference": 0.52, "mean_absolute_difference_as_percent_of_the_mean_size": 27.6, "mean_absolute_difference_in_changes_between_members_as_percent_of_their_mean_size": 53.4}}}, {"quantity": "the change of work function, in eV", "methods_and_checks": ["Plane-wave PAW DFT in VASP 6.6.1, at 0 K with no vibrations. rev-vdW-DF2 relaxed the structures, and r²SCAN+rVV10, optB88-vdW and BEEF-vdW are single points on those. These calculations missed our marks against measured monolayers, as their changes of work function are off by 69 to 87%, mostly too negative, and their energies are unchecked. A second, harder search of 55 random layers found a packing over 0.1 eV lower for 3 of them, by up to 0.3 eV (16%). It moved their changes of work function, which depend strongly on the packing, by about 0.14 eV (12%) on average, and by up to 1.6 eV."], "members": [{"member": "R = butyl", "rev-vdW-DF2": -2.07, "r²SCAN+rVV10": -2.1, "optB88-vdW": -2.08, "BEEF-vdW": -2.05}, {"member": "R = phenyl", "rev-vdW-DF2": -1.84, "r²SCAN+rVV10": -1.87, "optB88-vdW": -1.85, "BEEF-vdW": -1.81}, {"member": "R = 1H,1H,2H,2H-perfluorodecyl", "rev-vdW-DF2": -0.75, "r²SCAN+rVV10": -0.77, "optB88-vdW": -0.75, "BEEF-vdW": -0.7}, {"member": "R = dodecyl", "rev-vdW-DF2": -2.14, "r²SCAN+rVV10": -2.17, "optB88-vdW": -2.14, "BEEF-vdW": -2.12}, {"member": "R = octadecyl", "rev-vdW-DF2": -2.14, "r²SCAN+rVV10": -2.17, "optB88-vdW": -2.14, "BEEF-vdW": -2.12}], "agreement": {"margin": 0.3, "all methods": {"on_each_member's_sign": {"agree": 5, "disagree": 0}, "on_each_pair's_order": {"agree": 4, "disagree": 0, "too_close_to_tell": 6}}, "r²SCAN+rVV10 against rev-vdW-DF2": {"on_each_member's_sign": {"agree": 5, "disagree": 0}, "on_each_pair's_order": {"agree": 4, "disagree": 0, "too_close_to_tell": 6}, "mean_difference": -0.028, "mean_absolute_difference_as_percent_of_the_mean_size": 1.6, "mean_absolute_difference_in_changes_between_members_as_percent_of_their_mean_size": 0.6}, "optB88-vdW against rev-vdW-DF2": {"on_each_member's_sign": {"agree": 5, "disagree": 0}, "on_each_pair's_order": {"agree": 4, "disagree": 0, "too_close_to_tell": 6}, "mean_difference": -0.004, "mean_absolute_difference_as_percent_of_the_mean_size": 0.2, "mean_absolute_difference_in_changes_between_members_as_percent_of_their_mean_size": 1.0}, "BEEF-vdW against rev-vdW-DF2": {"on_each_member's_sign": {"agree": 5, "disagree": 0}, "on_each_pair's_order": {"agree": 4, "disagree": 0, "too_close_to_tell": 6}, "mean_difference": 0.028, "mean_absolute_difference_as_percent_of_the_mean_size": 1.6, "mean_absolute_difference_in_changes_between_members_as_percent_of_their_mean_size": 2.3}}}]}